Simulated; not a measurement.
{"series": "Cu clusters on Si(100)-(2×1), with one NH₂ and one H on each dimer, and every NH₂ on the same side of the row", "what_changes": "the number of atoms", "about": "These values are gathered from the members' own records, and the series may have further members that aren't given here. A pair of members is compared in the methods that have both. The methods disagree on it if two put it in opposite orders, each by more than any stated margin, and it's otherwise too close to tell if one is within that margin. Signs are counted likewise. A percentage is null where the mean size is within the margin. Agreement between methods doesn't show that they're right.", "quantities": [{"quantity": "heaped less flat, for the whole cluster (positive if flat is lower), in eV", "methods_and_checks": ["Slab DFT in our DFT code, on the lowest flat and heaped clusters that a search with learned potentials and DFT found. Each semilocal method relaxed those, and any hybrid's or VASP's values are single points. A positive binding is a gain. One that breaks or much stretches a bond of the slab counts as reacted, and is used only where no other was found, or where most clusters react. A cluster is heaped if an atom sits on top of others, or stands over 1.2 Å above one and clearly further from the slab, so an upright one counts. Any other is called flat, and can be tilted, puckered or even three-dimensional. Either may be a saddle. This method missed our own marks against measurements. In r²SCAN+rVV10, dimers' binding on metals had a median error of 47% (0.09 eV; always guessing the measured median gives 34%), too strong in 6 of 14, with the right sign in 10 of 11 changes over 0.1 eV. Lone atoms' binding, nearly all on metals, had a median error of 26% (0.53 eV; always guessing the measured median gives 15%), too strong in 21 of 26, with the right sign in 48 of 62 changes over 0.1 eV. Whether the flat cluster of six is the lower gave the observed wetting in 50 of 59 pairs, and wrongly said 'wets' in 9 and 'does not wet' in 0, while guessing that metals alone are wetted gets 50. No nitride, silica or passivated face was among these. The search can miss a form's lowest cluster, and the slab, its mesh or a sheet's cell can be too small. A search of twice the effort from another seed, on 25 random pairs whose surface mostly stays intact, ended over 0.1 eV lower for 8 of 129 structures and as much higher for 1 (by at most 1.2 eV, or 11% of that one's binding against free atoms). It found 6 forms that the first hadn't, and missed 3. With a denser mesh (and a metal one layer thicker) or a wider sheet, the binding per atom of 12 clusters of four against free atoms moved by at most 0.09 eV (2%). Heaped less flat moved by at most 0.11 eV (10% of its mean size), but for one case whose new search missed the lowest heap, by 2.0 eV."], "members": [{"member": "2 atoms", "note": "Its heaped form reaches 4.7 Å deeper than the flat one, into the surface or a hollow of it, and so isn't a mound on top. A reacted structure lies 0.8 eV lower in r²SCAN+rVV10. Its own record lists doubts.", "r²SCAN+rVV10": 0.8, "PBEsol": 0.44, "HSE06+D3(BJ)": 0.82}, {"member": "3 atoms", "note": "Its heaped form reaches 1.3 Å deeper than the flat one, into the surface or a hollow of it, and so isn't a mound on top. A reacted structure lies 0.3 eV lower in r²SCAN+rVV10. Its own record lists doubts.", "r²SCAN+rVV10": 0.16, "PBEsol": 0.2, "rev-vdW-DF2": 0.28}, {"member": "4 atoms", "note": "Its heaped form reaches 1.2 Å deeper than the flat one, into the surface or a hollow of it, and so isn't a mound on top. A reacted structure lies 1.3 eV lower in r²SCAN+rVV10. Its own record lists doubts.", "r²SCAN+rVV10": -0.05, "PBEsol": -0.12, "rev-vdW-DF2": 0.01, "HSE06+D3(BJ)": -0.01}, {"member": "5 atoms", "note": "Its heaped form reaches 1.2 Å deeper than the flat one, into the surface or a hollow of it, and so isn't a mound on top. A reacted structure lies 0.9 eV lower in r²SCAN+rVV10. Its own record lists doubts.", "r²SCAN+rVV10": -0.12, "PBEsol": -0.19, "rev-vdW-DF2": -0.18}, {"member": "6 atoms", "note": "Its flat form's atoms differ in height by 1.6 Å, so that form isn't a level layer. A reacted structure lies 1.2 eV lower in r²SCAN+rVV10. Its own record lists doubts.", "r²SCAN+rVV10": -0.45, "PBEsol": -0.26, "rev-vdW-DF2": -0.45, "HSE06+D3(BJ)": -0.49}], "agreement": {"margin": 0.05, "all methods": {"on_each_member's_sign": {"agree": 4, "disagree": 0, "too_close_to_tell": 1}, "on_each_pair's_order": {"agree": 10, "disagree": 0}}, "PBEsol against r²SCAN+rVV10": {"on_each_member's_sign": {"agree": 4, "disagree": 0, "too_close_to_tell": 1}, "on_each_pair's_order": {"agree": 10, "disagree": 0}, "mean_difference": -0.054, "mean_absolute_difference_as_percent_of_the_mean_size": 46.2, "mean_absolute_difference_in_changes_between_members_as_percent_of_their_mean_size": 43.5}, "rev-vdW-DF2 against r²SCAN+rVV10": {"on_each_member's_sign": {"agree": 3, "disagree": 0, "too_close_to_tell": 1}, "on_each_pair's_order": {"agree": 6, "disagree": 0}, "mean_difference": 0.03, "mean_absolute_difference_as_percent_of_the_mean_size": 30.8, "mean_absolute_difference_in_changes_between_members_as_percent_of_their_mean_size": 31.6}, "HSE06+D3(BJ) against r²SCAN+rVV10": {"on_each_member's_sign": {"agree": 2, "disagree": 0, "too_close_to_tell": 1}, "on_each_pair's_order": {"agree": 3, "disagree": 0}, "mean_difference": 0.00667, "mean_absolute_difference_as_percent_of_the_mean_size": 7.7, "mean_absolute_difference_in_changes_between_members_as_percent_of_their_mean_size": 6.4}}}, {"quantity": "binding of the last atom, against a lone adatom, in eV", "methods_and_checks": ["Slab DFT in our DFT code, on the lowest flat and heaped clusters that a search with learned potentials and DFT found. Each semilocal method relaxed those, and any hybrid's or VASP's values are single points. A positive binding is a gain. One that breaks or much stretches a bond of the slab counts as reacted, and is used only where no other was found, or where most clusters react. A cluster is heaped if an atom sits on top of others, or stands over 1.2 Å above one and clearly further from the slab, so an upright one counts. Any other is called flat, and can be tilted, puckered or even three-dimensional. Either may be a saddle. This method missed our own marks against measurements. In r²SCAN+rVV10, dimers' binding on metals had a median error of 47% (0.09 eV; always guessing the measured median gives 34%), too strong in 6 of 14, with the right sign in 10 of 11 changes over 0.1 eV. Lone atoms' binding, nearly all on metals, had a median error of 26% (0.53 eV; always guessing the measured median gives 15%), too strong in 21 of 26, with the right sign in 48 of 62 changes over 0.1 eV. Whether the flat cluster of six is the lower gave the observed wetting in 50 of 59 pairs, and wrongly said 'wets' in 9 and 'does not wet' in 0, while guessing that metals alone are wetted gets 50. No nitride, silica or passivated face was among these. The search can miss a form's lowest cluster, and the slab, its mesh or a sheet's cell can be too small. A search of twice the effort from another seed, on 25 random pairs whose surface mostly stays intact, ended over 0.1 eV lower for 8 of 129 structures and as much higher for 1 (by at most 1.2 eV, or 11% of that one's binding against free atoms). It found 6 forms that the first hadn't, and missed 3. With a denser mesh (and a metal one layer thicker) or a wider sheet, the binding per atom of 12 clusters of four against free atoms moved by at most 0.09 eV (2%). Heaped less flat moved by at most 0.11 eV (10% of its mean size), but for one case whose new search missed the lowest heap, by 2.0 eV."], "members": [{"member": "2 atoms", "note": "In r²SCAN+rVV10 the lone adatom has sunk into the surface, while 2 of the 2 atoms of the cluster that the energies use lie over 1.5 Å higher. So its bindings against lone adatoms include the cost of bringing those up, and don't say how atoms bind when they meet on top of the surface. Its heaped form reaches 4.7 Å deeper than the flat one, into the surface or a hollow of it, and so isn't a mound on top. A reacted structure lies 0.8 eV lower in r²SCAN+rVV10. Its own record lists doubts.", "r²SCAN+rVV10": 0.79, "PBEsol": 0.47, "rev-vdW-DF2": 1.04, "HSE06+D3(BJ)": 0.93}, {"member": "3 atoms", "note": "In r²SCAN+rVV10 the lone adatom has sunk into the surface, while 3 of the 3 atoms of the cluster that the energies use lie over 1.5 Å higher. So its bindings against lone adatoms include the cost of bringing those up, and don't say how atoms bind when they meet on top of the surface. Its heaped form reaches 1.3 Å deeper than the flat one, into the surface or a hollow of it, and so isn't a mound on top. A reacted structure lies 0.3 eV lower in r²SCAN+rVV10. Its own record lists doubts.", "r²SCAN+rVV10": 1.0, "PBEsol": 0.92, "rev-vdW-DF2": 0.98}, {"member": "5 atoms", "note": "In r²SCAN+rVV10 the lone adatom has sunk into the surface, while 3 of the 5 atoms of the cluster that the energies use lie over 1.5 Å higher. So its bindings against lone adatoms include the cost of bringing those up, and don't say how atoms bind when they meet on top of the surface. Its heaped form reaches 1.2 Å deeper than the flat one, into the surface or a hollow of it, and so isn't a mound on top. A reacted structure lies 0.9 eV lower in r²SCAN+rVV10. Its own record lists doubts.", "r²SCAN+rVV10": 1.04, "PBEsol": 0.74, "rev-vdW-DF2": 1.07}, {"member": "6 atoms", "note": "In r²SCAN+rVV10 the lone adatom has sunk into the surface, while 4 of the 6 atoms of the cluster that the energies use lie over 1.5 Å higher. So its bindings against lone adatoms include the cost of bringing those up, and don't say how atoms bind when they meet on top of the surface. Its flat form's atoms differ in height by 1.6 Å, so that form isn't a level layer. A reacted structure lies 1.2 eV lower in r²SCAN+rVV10. Its own record lists doubts.", "r²SCAN+rVV10": 0.84, "PBEsol": 0.56, "rev-vdW-DF2": 0.89}], "agreement": {"margin": 0.05, "all methods": {"on_each_member's_sign": {"agree": 4, "disagree": 0}, "on_each_pair's_order": {"agree": 2, "disagree": 3, "too_close_to_tell": 1}}, "PBEsol against r²SCAN+rVV10": {"on_each_member's_sign": {"agree": 4, "disagree": 0}, "on_each_pair's_order": {"agree": 4, "disagree": 0, "too_close_to_tell": 2}, "mean_difference": -0.245, "mean_absolute_difference_as_percent_of_the_mean_size": 26.7, "mean_absolute_difference_in_changes_between_members_as_percent_of_their_mean_size": 81.3}, "rev-vdW-DF2 against r²SCAN+rVV10": {"on_each_member's_sign": {"agree": 4, "disagree": 0}, "on_each_pair's_order": {"agree": 2, "disagree": 1, "too_close_to_tell": 3}, "mean_difference": 0.0775, "mean_absolute_difference_as_percent_of_the_mean_size": 9.5, "mean_absolute_difference_in_changes_between_members_as_percent_of_their_mean_size": 91.2}}}, {"quantity": "energy per atom over the bulk metal, in eV", "methods_and_checks": ["Slab DFT in our DFT code, on the lowest flat and heaped clusters that a search with learned potentials and DFT found. Each semilocal method relaxed those, and any hybrid's or VASP's values are single points. A positive binding is a gain. One that breaks or much stretches a bond of the slab counts as reacted, and is used only where no other was found, or where most clusters react. A cluster is heaped if an atom sits on top of others, or stands over 1.2 Å above one and clearly further from the slab, so an upright one counts. Any other is called flat, and can be tilted, puckered or even three-dimensional. Either may be a saddle. This method missed our own marks against measurements. In r²SCAN+rVV10, dimers' binding on metals had a median error of 47% (0.09 eV; always guessing the measured median gives 34%), too strong in 6 of 14, with the right sign in 10 of 11 changes over 0.1 eV. Lone atoms' binding, nearly all on metals, had a median error of 26% (0.53 eV; always guessing the measured median gives 15%), too strong in 21 of 26, with the right sign in 48 of 62 changes over 0.1 eV. Whether the flat cluster of six is the lower gave the observed wetting in 50 of 59 pairs, and wrongly said 'wets' in 9 and 'does not wet' in 0, while guessing that metals alone are wetted gets 50. No nitride, silica or passivated face was among these. The search can miss a form's lowest cluster, and the slab, its mesh or a sheet's cell can be too small. A search of twice the effort from another seed, on 25 random pairs whose surface mostly stays intact, ended over 0.1 eV lower for 8 of 129 structures and as much higher for 1 (by at most 1.2 eV, or 11% of that one's binding against free atoms). It found 6 forms that the first hadn't, and missed 3. With a denser mesh (and a metal one layer thicker) or a wider sheet, the binding per atom of 12 clusters of four against free atoms moved by at most 0.09 eV (2%). Heaped less flat moved by at most 0.11 eV (10% of its mean size), but for one case whose new search missed the lowest heap, by 2.0 eV."], "members": [{"member": "2 atoms", "note": "Its heaped form reaches 4.7 Å deeper than the flat one, into the surface or a hollow of it, and so isn't a mound on top. A reacted structure lies 0.8 eV lower in r²SCAN+rVV10. Its own record lists doubts.", "r²SCAN+rVV10": 1.45, "PBEsol": 1.24, "rev-vdW-DF2": 1.26}, {"member": "3 atoms", "note": "Its heaped form reaches 1.3 Å deeper than the flat one, into the surface or a hollow of it, and so isn't a mound on top. A reacted structure lies 0.3 eV lower in r²SCAN+rVV10. Its own record lists doubts.", "r²SCAN+rVV10": 1.25, "PBEsol": 1.01, "rev-vdW-DF2": 1.1}, {"member": "4 atoms", "note": "Its heaped form reaches 1.2 Å deeper than the flat one, into the surface or a hollow of it, and so isn't a mound on top. A reacted structure lies 1.3 eV lower in r²SCAN+rVV10. Its own record lists doubts.", "r²SCAN+rVV10": 1.23, "PBEsol": 1.01, "rev-vdW-DF2": 1.11}, {"member": "5 atoms", "note": "Its heaped form reaches 1.2 Å deeper than the flat one, into the surface or a hollow of it, and so isn't a mound on top. A reacted structure lies 0.9 eV lower in r²SCAN+rVV10. Its own record lists doubts.", "r²SCAN+rVV10": 1.15, "PBEsol": 0.95, "rev-vdW-DF2": 1.03}, {"member": "6 atoms", "note": "Its flat form's atoms differ in height by 1.6 Å, so that form isn't a level layer. A reacted structure lies 1.2 eV lower in r²SCAN+rVV10. Its own record lists doubts.", "r²SCAN+rVV10": 1.12, "PBEsol": 0.95, "rev-vdW-DF2": 1.0}], "agreement": {"margin": 0.04, "all methods": {"on_each_member's_sign": {"agree": 5, "disagree": 0}, "on_each_pair's_order": {"agree": 8, "disagree": 0, "too_close_to_tell": 2}}, "PBEsol against r²SCAN+rVV10": {"on_each_member's_sign": {"agree": 5, "disagree": 0}, "on_each_pair's_order": {"agree": 8, "disagree": 0, "too_close_to_tell": 2}, "mean_difference": -0.208, "mean_absolute_difference_as_percent_of_the_mean_size": 16.8, "mean_absolute_difference_in_changes_between_members_as_percent_of_their_mean_size": 21.1}, "rev-vdW-DF2 against r²SCAN+rVV10": {"on_each_member's_sign": {"agree": 5, "disagree": 0}, "on_each_pair's_order": {"agree": 8, "disagree": 0, "too_close_to_tell": 2}, "mean_difference": -0.14, "mean_absolute_difference_as_percent_of_the_mean_size": 11.3, "mean_absolute_difference_in_changes_between_members_as_percent_of_their_mean_size": 22.4}}}]}